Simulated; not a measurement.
{"reaction": "SiH2I2 + SiF2 → SiH2ISiF2I", "what": "Insertion in the gas: SiF2 inserts into the Si–I bond.", "about": "One reaction of two uncharged molecules in the gas. The first is a precursor for atomic layer or chemical vapour deposition, a fragment of one or the product of its earlier exchanges, and the other a co-reactant, etchant, by-product or radical that it may meet. Such reactions run where doses overlap, and are only analogues of those on a surface. The reaction was listed by rule, so the same pair may react faster in another way, and its molecules may never have been made. Each is taken as a monomer, though some, such as BH3 and many of Al's, dimerise. Formulas show which atoms are joined, and no multiple bonds.", "method": {"program": "PySCF 2.15.1, in Gaussian basis sets with density fitting. Elements beyond Kr have scalar-relativistic core potentials, and lighter ones no relativity.", "search": "The learned potential OrbMol-v2 searched each molecule's shapes, conformers and spins. It sought the path from random guesses with the bonds half made, and by drawing the free molecules together, and followed each saddle down on both sides. Isomers of one complex are taken to interconvert freely.", "structures": "The lowest few forms of each molecule and the lowest path's saddles were relaxed in ωB97X-D3(BJ), in def2-TZVP with def2-SVP on C and H. So were that path's intermediates, and the reactants' complex and the deepest one where the potential binds them by over 34 kJ/mol, in one whole spin. That functional also gave the harmonic vibrations (by finite differences), the dipoles, the Mayer bond orders and the Hirshfeld charges, whose free atoms are spherical, spin-restricted Hartree–Fock ones.", "energies": "Single points on those structures in def2-TZVPD, with no counterpoise correction. ωB97M-V is the main method, and each molecule has the spin that is lowest in it. Open shells are unrestricted, and so is a singlet saddle, pair's complex or molecule with a partly filled d shell, where ωB97X-D3(BJ) finds that lower. Those states were tested for stability only in that functional, from which the others start. The d⁰ molecules of Cr, Ru and Os were tested too, unless a doubt says otherwise, but are taken as open shells only where all four functionals prefer that by 8 kJ/mol or more, since exact exchange favours it. Other singlet molecules are restricted and untested. r²SCAN has no exact exchange, and usually puts barriers too low. Spin–orbit coupling is left out, but for the levels of free O, OH and halogen atoms, which are from separate first-order PBE0 runs in our DFT code.", "CCSD(T)": "On restricted Hartree–Fock orbitals with a frozen core, in def2-TZVPP, plus MP2's change on going to def2-QZVPP. It isn't extrapolated to a complete basis. Transition metals' outer s and p shells, and the d shells of Ga to Br and In to I, are correlated in these valence bases with no counterpoise correction, which overbinds their saddles and complexes (by up to 26 kJ/mol, or 39%, in a few tests in MP2).", "thermal_terms": "Ideal gases at 1 bar, of rigid rotors with unscaled harmonic vibrations, each in one conformer. The entropy of modes under about 100 cm⁻¹ is damped by Grimme's formula. All the methods share these terms.", "rates": "Transition-state theory from the free reactants over each saddle, with Eckart's tunnelling. That is in series with their meeting, as hard spheres 5 Å across, and with the products' parting, by detailed balance with such a meeting (or for a single product, with its falling apart at kT/h). They're forward rates, in the limit of high pressure, with any complex in a steady state. An error of 10 kJ/mol changes one eightfold at 300 °C. The shared entropies' error can be tenfold too, and isn't in the spread."}, "known_errors": ["Against measurements on small molecules, ωB97M-V missed three of our five marks. Its reaction enthalpies are off by 7 kJ/mol on average (8%) in 27 cases with no transition metal, which passed, and by 20 (24%) in 14 with one, which missed. Its 16 rates of abstraction are off threefold on average, which passed. Its 12 other rates are off twentyfold, and their changes between like cases by 106%, which missed. The worst are its only two of transition metals: Ti(NMe2)4 with NH3 is ten million times too slow, for no known reason, and Fe(CO)4 with H2, which changes spin, 20,000 times too fast. Its 20 activation energies are off by 7 kJ/mol (42%), which missed. In that order CCSD(T), which lacks that Ti case, is off by 6%, 16%, elevenfold, eightfold and 21%. Four more cases have no calculated rate. Nearly all the rates are of silanes and germanes, and none is of Mo, W, Ru, Rh or Ir, nor of an exchange between centres, a silylation, an addition to an oxo or a transfer of O.", "In 47 random cases with a rate, most of them small, a separate search from other random starts gave one over ten times higher in 1 (2%), by 300,000 times, and over ten times lower in 2.", "DFT refines only the potential's lowest saddle for a stage, unless that fails. "], "molecules": {"SiH2I2": {"spin": "singlet", "reacting_bonds": ["Si–I 2.41 Å, order 1.18"], "charges_e": ["Si +0.24"], "dipole_D": 0.84, "symmetry_number": 2}, "SiF2": {"spin": "singlet", "dipole_D": 1.09, "symmetry_number": 2}, "SiH2ISiF2I": {"spin": "singlet", "reacting_bonds": ["Si–Si 2.32 Å, order 0.91", "Si–I 2.40 Å, order 1.21"], "charges_e": ["Si +0.20", "Si +0.35"], "dipole_D": 1.44, "symmetry_number": 1}}, "the_parted_bond_in_the_product": "Si–I 3.88 Å, order 0.04", "reaction_enthalpy_at_298_K_kJ_mol": {"ωB97M-V": -115.5, "PW6B95-D3(BJ)": -130.1, "PBE0-D3(BJ)": -146.2, "r²SCAN-D4": -151.1, "CCSD(T)": -129.9, "range": "35.6 kJ/mol, 26% of their mean size", "signs": "agree"}, "of_which_zero_point_kJ_mol": 6.3, "reaction_entropy_at_298_K_J_mol_K": -158.7, "ωB97M-V_reaction_free_energy_at_1_bar_kJ_mol": {"100 °C": -55.6, "200 °C": -39.1, "300 °C": -22.6, "400 °C": -6.3}, "paths": [{"whole_spin": "singlet", "tries": 192, "path": "The lowest found. A lower one may exist.", "stages": [{"saddle_between": "the reactants' complex and the product, by descents in DFT", "imaginary_mode_cm-1": "196i", "enthalpy_over_the_free_reactants_at_298_K_kJ_mol": {"ωB97M-V": 62.1, "PW6B95-D3(BJ)": 39.3, "PBE0-D3(BJ)": 28.6, "r²SCAN-D4": 25.2, "CCSD(T)": 57.0, "range": "36.9 kJ/mol, 87% of their mean size", "signs": "agree"}, "of_which_zero_point_kJ_mol": 4.0, "entropy_at_298_K_J_mol_K": -164.0, "parting": ["Si–I 2.60 Å, order 0.80"], "forming": ["Si–Si 2.53 Å, order 0.64", "Si–I 2.73 Å, order 0.60"], "charge_on_the_first_reactants_atoms_e": 0.03, "structure_Å": "I 0.00 0.00 0.00; Si 1.35 1.54 -1.31; H 1.78 0.59 -2.38; H 2.61 2.06 -0.73; I 0.29 3.12 -3.08; F 0.59 5.04 -0.25; Si 0.10 3.52 -0.38; F -1.48 3.62 -0.20"}]}], "rates": {"°C": [100, 200, 300, 400], "log10_rate_constant_cm3_per_molecule_and_s": {"ωB97M-V": [-23.7, -21.8, -20.5, -19.6], "PW6B95-D3(BJ)": [-20.6, -19.3, -18.4, -17.8], "PBE0-D3(BJ)": [-19.0, -18.1, -17.4, -16.9], "r²SCAN-D4": [-18.6, -17.7, -17.1, -16.7], "CCSD(T)": [-23.0, -21.2, -20.0, -19.2], "range": [5.1, 4.1, 3.4, 2.9]}, "ωB97M-V_log10_chance_per_collision": [-14.2, -12.3, -11.1, -10.2], "ωB97M-V_limited_at_300_°C_by": "a saddle", "ωB97M-V_tunnelling_factor_at_the_highest_saddle": [1.0, 1.0, 1.0, 1.0]}, "doubts": ["A single product has to lose its energy in collisions, so at a reactor's low pressure the rate can be far lower, or the product may fall apart in another way."], "run_times": ["search over shapes, conformers and spins, with the learned potential OrbMol-v2, 3 runs (3 to 8 atoms): 10 to 35 s each on 4 vCPUs (AMD EPYC).", "ωB97X-D3(BJ) relaxations and vibrations, and single points in four functionals, in PySCF, 2 runs (3 to 5 atoms): 40 to 118 s each on 4 vCPUs (AMD EPYC).", "ωB97X-D3(BJ) relaxations and vibrations, and single points in four functionals, in PySCF (8 atoms): 486 s on 8 vCPUs (AMD EPYC).", "search for a reaction's path, with the learned potential OrbMol-v2, 2 runs (8 atoms): 143 to 272 s each on 16 vCPUs (AMD EPYC).", "ωB97X-D3(BJ) saddle search and vibrations, and single points in four functionals, in PySCF (8 atoms): 867 s on 8 vCPUs (Intel Xeon).", "CCSD(T) in a triple-zeta basis, and MP2 in that and a quadruple-zeta one, in PySCF, 2 runs (8 atoms): 884 to 1,097 s each on 16 vCPUs (AMD EPYC, Intel Xeon).", "CCSD(T) in a triple-zeta basis, and MP2 in that and a quadruple-zeta one, in PySCF (5 atoms): 122 s on 8 vCPUs (AMD EPYC).", "CCSD(T) in a triple-zeta basis, and MP2 in that and a quadruple-zeta one, in PySCF (3 atoms): 43 s on 4 vCPUs (AMD EPYC)."]}